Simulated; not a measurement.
{"series": "The 180° wall on (10-10), the zigzag inversion boundary IDB*, in AlN alloyed with Mg and Ti in the ratio 1:1, in arrangement 1", "what_changes": "the share of its Al that is replaced", "about": "These values are gathered from the members' own records, and the series may have further members that aren't given here. A pair of members is compared in the methods that have both. The methods disagree on it if two put it in opposite orders, each by more than any stated margin, and it's otherwise too close to tell if one is within that margin. Signs are counted likewise. A percentage is null where the mean size is within the margin. Agreement between methods doesn't show that they're right.", "quantities": [{"quantity": "the wall's energy, in mJ/m²", "methods_and_checks": ["Plane-wave PAW DFT at 0 K in the DFT code. The structures are r²SCAN+rVV10's, and the other methods are single points on those, scaled to their own lattices. No directly measured wall energy was found to check these against."], "members": [{"member": "7.4%", "r²SCAN+rVV10": 235.0, "r²SCAN": 224.0, "PBEsol": 229.0, "LDA": 241.0, "HSE06": 226.0}, {"member": "16.7%", "r²SCAN+rVV10": 229.0, "r²SCAN": 219.0, "PBEsol": 221.0, "LDA": 232.0, "HSE06": 219.0}, {"member": "25.9%", "r²SCAN+rVV10": 191.0, "r²SCAN": 182.0, "PBEsol": 182.0, "LDA": 192.0, "HSE06": 180.0}, {"member": "33.3%", "r²SCAN+rVV10": 193.0, "r²SCAN": 184.0, "PBEsol": 184.0, "LDA": 194.0, "HSE06": 182.0}, {"member": "42.6%", "r²SCAN+rVV10": 192.0, "r²SCAN": 184.0, "PBEsol": 180.0, "LDA": 189.0, "HSE06": 180.0}, {"member": "50.0%", "r²SCAN+rVV10": 170.0, "r²SCAN": 162.0, "PBEsol": 158.0, "LDA": 166.0, "HSE06": 159.0}], "agreement": {"margin": 10.0, "all methods": {"on_each_member's_sign": {"agree": 6, "disagree": 0}, "on_each_pair's_order": {"agree": 11, "disagree": 0, "too_close_to_tell": 4}}, "r²SCAN against r²SCAN+rVV10": {"on_each_member's_sign": {"agree": 6, "disagree": 0}, "on_each_pair's_order": {"agree": 11, "disagree": 0, "too_close_to_tell": 4}, "mean_difference": -9.17, "mean_absolute_difference_as_percent_of_the_mean_size": 4.5, "mean_absolute_difference_in_changes_between_members_as_percent_of_their_mean_size": 4.8}, "PBEsol against r²SCAN+rVV10": {"on_each_member's_sign": {"agree": 6, "disagree": 0}, "on_each_pair's_order": {"agree": 11, "disagree": 0, "too_close_to_tell": 4}, "mean_difference": -9.33, "mean_absolute_difference_as_percent_of_the_mean_size": 4.6, "mean_absolute_difference_in_changes_between_members_as_percent_of_their_mean_size": 9.5}, "LDA against r²SCAN+rVV10": {"on_each_member's_sign": {"agree": 6, "disagree": 0}, "on_each_pair's_order": {"agree": 11, "disagree": 0, "too_close_to_tell": 4}, "mean_difference": 0.667, "mean_absolute_difference_as_percent_of_the_mean_size": 1.5, "mean_absolute_difference_in_changes_between_members_as_percent_of_their_mean_size": 15.5}, "HSE06 against r²SCAN+rVV10": {"on_each_member's_sign": {"agree": 6, "disagree": 0}, "on_each_pair's_order": {"agree": 11, "disagree": 0, "too_close_to_tell": 4}, "mean_difference": -10.7, "mean_absolute_difference_as_percent_of_the_mean_size": 5.3, "mean_absolute_difference_in_changes_between_members_as_percent_of_their_mean_size": 4.1}}}, {"quantity": "the mean barrier to one step of the wall, in mJ/m²", "methods_and_checks": ["Plane-wave PAW DFT at 0 K in the DFT code. The structures are r²SCAN+rVV10's, and the other methods are single points on those, scaled to their own lattices. These barriers are for a periodic cell, and none has been checked against a measurement. In AlN eight defects' effects on one changed by 100% of their mean size, on average, in a cell of twice the area. The wall was held flat, so that all the rows of atoms in one plane reverse together. A wall that moves row by row meets lower barriers."], "members": [{"member": "7.4%", "r²SCAN+rVV10": 482.0, "r²SCAN": 481.0, "PBEsol": 442.0, "LDA": 464.0, "HSE06": 476.0}, {"member": "16.7%", "note": "Band 1 didn't fully converge, and the largest force at its top is 0.03 eV/Å.", "r²SCAN+rVV10": 385.0, "r²SCAN": 384.0, "PBEsol": 353.0, "LDA": 369.0, "HSE06": 379.0}, {"member": "25.9%", "r²SCAN+rVV10": 368.0, "r²SCAN": 368.0, "PBEsol": 340.0, "LDA": 355.0, "HSE06": 365.0}, {"member": "33.3%", "r²SCAN+rVV10": 375.0, "r²SCAN": 376.0, "PBEsol": 342.0, "LDA": 356.0, "HSE06": 373.0}, {"member": "42.6%", "r²SCAN+rVV10": 298.0, "r²SCAN": 298.0, "PBEsol": 270.0, "LDA": 280.0, "HSE06": 294.0}, {"member": "50.0%", "r²SCAN+rVV10": 279.0, "r²SCAN": 278.0, "PBEsol": 252.0, "LDA": 262.0, "HSE06": 273.0}], "agreement": {"margin": 10.0, "all methods": {"on_each_member's_sign": {"agree": 6, "disagree": 0}, "on_each_pair's_order": {"agree": 13, "disagree": 0, "too_close_to_tell": 2}}, "r²SCAN against r²SCAN+rVV10": {"on_each_member's_sign": {"agree": 6, "disagree": 0}, "on_each_pair's_order": {"agree": 13, "disagree": 0, "too_close_to_tell": 2}, "mean_difference": -0.333, "mean_absolute_difference_as_percent_of_the_mean_size": 0.2, "mean_absolute_difference_in_changes_between_members_as_percent_of_their_mean_size": 1.1}, "PBEsol against r²SCAN+rVV10": {"on_each_member's_sign": {"agree": 6, "disagree": 0}, "on_each_pair's_order": {"agree": 13, "disagree": 0, "too_close_to_tell": 2}, "mean_difference": -31.3, "mean_absolute_difference_as_percent_of_the_mean_size": 8.6, "mean_absolute_difference_in_changes_between_members_as_percent_of_their_mean_size": 6.5}, "LDA against r²SCAN+rVV10": {"on_each_member's_sign": {"agree": 6, "disagree": 0}, "on_each_pair's_order": {"agree": 13, "disagree": 0, "too_close_to_tell": 2}, "mean_difference": -16.8, "mean_absolute_difference_as_percent_of_the_mean_size": 4.6, "mean_absolute_difference_in_changes_between_members_as_percent_of_their_mean_size": 2.9}, "HSE06 against r²SCAN+rVV10": {"on_each_member's_sign": {"agree": 6, "disagree": 0}, "on_each_pair's_order": {"agree": 13, "disagree": 0, "too_close_to_tell": 2}, "mean_difference": -4.5, "mean_absolute_difference_as_percent_of_the_mean_size": 1.2, "mean_absolute_difference_in_changes_between_members_as_percent_of_their_mean_size": 2.4}}}]}